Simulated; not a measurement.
{"series": "Substitutional Nb at the 1/2⟨111⟩ edge dislocation in bcc elements", "what_changes": "the host", "about": "These values are gathered from the members' own records, and the series may have further members that aren't given here. A pair of members is compared in the methods that have both. The methods disagree on it if two put it in opposite orders, each by more than any stated margin, and it's otherwise too close to tell if one is within that margin. Signs are counted likewise. A percentage is null where the mean size is within the margin. Agreement between methods doesn't show that they're right.", "quantities": [{"quantity": "the binding energy at the best place found, in eV (positive for attraction)", "methods_and_checks": ["Plane-wave PAW DFT, on periodic arrays of dislocations 1 to 4 nm apart. PBEsol relaxed the structures, or RPBE those of Fe, Co and Ni, and the other methods are single points. This kind of calculation narrowly missed its check against measurements. r²SCAN gave 9 of 13 bindings within a factor of 1.5 (median error 18%), while H in Al, N in Fe, O in Ta and Ag in Al were 36 to 70% too weak. Differences between like cases had 13 of 16 signs right, but a median error of 53%, where 50% was allowed. That covers only the hosts Al, Fe, Ni, Cu, Ag, Ta and W."], "members": [{"member": "Mo", "PBEsol": 0.3, "r²SCAN": 0.34, "RPBE": 0.29}, {"member": "Ta", "PBEsol": 0.06, "r²SCAN": 0.06, "RPBE": 0.06}, {"member": "W", "PBEsol": 0.43, "r²SCAN": 0.55, "RPBE": 0.44}], "agreement": {"margin": 0.03, "all methods": {"on_each_member's_sign": {"agree": 3, "disagree": 0}, "on_each_pair's_order": {"agree": 3, "disagree": 0}}, "r²SCAN against PBEsol": {"on_each_member's_sign": {"agree": 3, "disagree": 0}, "on_each_pair's_order": {"agree": 3, "disagree": 0}, "mean_difference": 0.0533, "mean_absolute_difference_as_percent_of_the_mean_size": 20.3, "mean_absolute_difference_in_changes_between_members_as_percent_of_their_mean_size": 32.4}, "RPBE against PBEsol": {"on_each_member's_sign": {"agree": 3, "disagree": 0}, "on_each_pair's_order": {"agree": 3, "disagree": 0}, "mean_difference": 0.0, "mean_absolute_difference_as_percent_of_the_mean_size": 2.5, "mean_absolute_difference_in_changes_between_members_as_percent_of_their_mean_size": 5.4}}}]}